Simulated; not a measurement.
{"material": "amorphous Si₅₀Mg₂₈Sc₂₂ oxynitride with 17% N", "family": "silicate, aluminate and oxynitride glasses", "design": {"Al": 0, "Mg": 28, "Sr": 0, "La": 0, "Y": 0, "Sc": 22, "Ta": 0, "Ti": 0, "nitrogen": 17}, "nominal_atomic_percent": {"Si": 20.13, "Mg": 11.27, "Sc": 8.86, "O": 49.58, "N": 10.16}, "method": "One small cell of this glass, which a learned potential quenched from the melt. r²SCAN in the DFT code relaxed the atoms without spin, in a cell whose volume the potential had set, and HSE06 was run on the result. A gap lies between a cell's highest filled and lowest empty levels at Γ, so tail and defect states count. The formation energy is from the elements' crystals and O₂ and N₂ molecules, with no correction. The quench is many orders of magnitude faster than any real melt's, and the glass has no hydrogen or pores, so a deposited film may be denser or lighter. This composition may crystallise, unmix or lose nitrogen when it is really melted.", "check_against_measurements": "None of these values has been checked against measurements.", "atoms_in_the_cell": {"Mg": 9, "N": 8, "O": 41, "Sc": 8, "Si": 16}, "shows_crystalline_order": false, "formation_energy_ev_per_atom": -2.742, "r2scan_gap_ev": 2.728, "hse06_gap_ev": 3.954, "relaxation": {"converged": true, "steps": 7, "energy_change_ev": -0.179, "largest_force_left_ev_per_angstrom": 0.065}, "structure_from_the_learned_potential": {"cubic_cell_side_angstrom": 10.051, "positions_angstrom": {"Mg": [[2.107, 6.151, 5.674], [3.846, 0.701, 5.919], [8.666, 6.433, 0.643], [9.393, 8.18, 3.6], [3.077, 8.284, 3.812], [5.389, 7.113, 9.479], [7.221, 4.655, 8.607], [1.675, 2.318, 1.243], [8.921, 1.905, 9.181]], "N": [[7.736, 0.507, 8.025], [9.077, 0.689, 0.89], [5.266, 4.18, 8.409], [5.436, 1.674, 7.068], [6.939, 9.992, 2.911], [2.129, 9.96, 5.017], [0.37, 3.685, 2.062], [3.022, 2.671, 7.72]], "O": [[7.888, 2.995, 7.174], [8.163, 5.107, 2.116], [3.237, 3.507, 1.92], [5.407, 4.913, 3.268], [0.955, 7.74, 4.696], [3.411, 8.013, 9.834], [5.43, 9.275, 5.212], [8.942, 8.124, 1.665], [7.338, 1.118, 5.278], [3.305, 6.599, 2.656], [4.343, 3.887, 5.733], [8.367, 5.532, 6.942], [1.628, 7.786, 7.137], [1.219, 8.863, 0.847], [1.417, 4.87, 7.067], [4.893, 1.554, 4.174], [8.057, 2.456, 2.579], [0.336, 2.915, 8.199], [9.27, 4.162, 4.573], [4.332, 1.323, 9.82], [8.38, 6.847, 4.601], [1.081, 2.337, 4.422], [4.741, 5.6, 0.768], [9.567, 8.767, 9.067], [2.015, 0.825, 2.471], [4.32, 9.278, 2.481], [1.827, 4.808, 4.037], [1.87, 1.105, 9.745], [7.207, 6.375, 9.478], [10.028, 9.714, 6.609], [9.655, 0.266, 3.54], [0.695, 6.239, 0.336], [5.972, 7.326, 2.465], [5.93, 9.042, 0.375], [2.273, 4.198, 9.681], [3.432, 0.027, 7.776], [8.336, 3.525, 0.065], [3.755, 7.317, 5.438], [5.315, 8.17, 7.637], [8.063, 8.165, 6.925], [6.245, 6.656, 5.753]], "Sc": [[9.544, 3.969, 6.597], [4.301, 3.739, 0.03], [5.536, 10.009, 8.577], [1.61, 7.598, 9.206], [1.93, 5.253, 1.564], [7.412, 5.201, 3.902], [4.029, 3.434, 3.842], [3.054, 9.692, 0.92]], "Si": [[4.651, 3.222, 7.19], [6.138, 0.505, 4.349], [8.846, 9.336, 7.676], [3.067, 1.277, 8.698], [4.823, 6.127, 2.298], [7.106, 1.61, 6.845], [1.218, 8.83, 5.953], [1.218, 0.79, 3.873], [5.131, 7.832, 6.068], [0.602, 3.777, 3.767], [9.688, 9.193, 0.664], [7.836, 6.811, 6.15], [8.412, 0.842, 2.435], [5.86, 8.938, 1.995], [1.754, 3.726, 8.189], [8.748, 3.644, 1.623]]}}, "structure_relaxed_by_dft": {"cubic_cell_side_angstrom": 10.051, "positions_angstrom": {"Mg": [[2.064, 6.156, 5.677], [3.841, 0.718, 5.933], [8.713, 6.452, 0.6], [9.416, 8.182, 3.591], [3.167, 8.294, 3.841], [5.493, 7.07, 9.453], [7.247, 4.656, 8.569], [1.715, 2.36, 1.235], [8.933, 1.881, 9.189]], "N": [[7.727, 0.489, 8.038], [9.046, 0.68, 0.892], [5.28, 4.245, 8.345], [5.441, 1.679, 7.091], [6.938, 9.972, 2.919], [2.128, 9.949, 5.017], [0.343, 3.658, 2.034], [3.035, 2.713, 7.782]], "O": [[7.9, 2.971, 7.162], [8.164, 5.093, 2.06], [3.258, 3.533, 1.934], [5.453, 4.909, 3.245], [0.914, 7.733, 4.761], [3.411, 8.09, 9.878], [5.39, 9.259, 5.233], [8.948, 8.109, 1.672], [7.345, 1.072, 5.295], [3.338, 6.595, 2.671], [4.261, 3.805, 5.691], [8.381, 5.508, 6.887], [1.669, 7.806, 7.176], [1.198, 8.904, 0.847], [1.393, 4.851, 7.049], [4.915, 1.522, 4.188], [8.032, 2.45, 2.571], [0.316, 2.945, 8.22], [9.197, 4.166, 4.532], [4.336, 1.31, 9.829], [8.348, 6.86, 4.563], [1.002, 2.363, 4.459], [4.767, 5.625, 0.738], [9.535, 8.729, 9.093], [2.019, 0.893, 2.5], [4.342, 9.268, 2.469], [1.711, 4.871, 3.985], [1.859, 1.132, 9.749], [7.29, 6.359, 9.429], [10.045, 9.728, 6.666], [9.655, 0.264, 3.536], [0.724, 6.272, 0.413], [5.988, 7.308, 2.45], [5.993, 9.008, 0.367], [2.238, 4.227, 9.711], [3.439, 0.045, 7.773], [8.293, 3.49, 0.04], [3.745, 7.295, 5.459], [5.308, 8.164, 7.664], [8.096, 8.142, 6.904], [6.241, 6.64, 5.791]], "Sc": [[9.541, 3.942, 6.567], [4.285, 3.794, 9.996], [5.503, 10.004, 8.613], [1.625, 7.636, 9.25], [1.921, 5.259, 1.626], [7.448, 5.222, 3.825], [4.129, 3.388, 3.785], [3.031, 9.721, 0.946]], "Si": [[4.637, 3.233, 7.178], [6.142, 0.459, 4.37], [8.838, 9.318, 7.697], [3.073, 1.293, 8.707], [4.842, 6.122, 2.275], [7.108, 1.587, 6.855], [1.217, 8.827, 5.994], [1.21, 0.817, 3.894], [5.122, 7.806, 6.101], [0.541, 3.78, 3.733], [9.656, 9.193, 0.67], [7.837, 6.804, 6.124], [8.399, 0.833, 2.436], [5.874, 8.917, 1.976], [1.734, 3.748, 8.211], [8.731, 3.612, 1.58]]}}, "run_times": ["a learned potential's quench at 7 K/ps in LAMMPS, 4 melts to a run, 4 runs (400 atoms): 4,741 to 4,844 s each on 4 vCPUs (AMD EPYC).", "a learned potential's quench of 6 small cells in LAMMPS (82 atoms): 257 s on 4 vCPUs (AMD EPYC).", "r²SCAN relaxation, 6 runs (77 to 82 atoms): 22 to 38 s each on 16 vCPUs (AMD EPYC).", "r²SCAN single point, 6 runs (77 to 82 atoms): 5 to 7 s each on 16 vCPUs (AMD EPYC).", "HSE06 single point, 6 runs (77 to 82 atoms): 29 to 131 s each on 16 vCPUs (AMD EPYC, Intel Xeon)."]}